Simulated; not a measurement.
{"reaction": "Ir(acac)(CO)2 + H → Ir(CH3C(O)CHC(CH2)O)(CO)2 + H2", "what": "Abstraction in the gas: H takes H from C.", "abbreviations": {"acac": "acetylacetonate, C5H7O2"}, "about": "One reaction of two uncharged molecules in the gas. The first is a precursor for atomic layer or chemical vapour deposition, a fragment of one or the product of its earlier exchanges, and the other a co-reactant, etchant, by-product or radical that it may meet. Such reactions run where doses overlap, and are only analogues of those on a surface. The reaction was listed by rule, so the same pair may react faster in another way, and its molecules may never have been made. Each is taken as a monomer, though some, such as BH3 and many of Al's, dimerise. Formulas show which atoms are joined, and no multiple bonds.", "method": {"program": "PySCF 2.15.1, in Gaussian basis sets with density fitting. Elements beyond Kr have scalar-relativistic core potentials, and lighter ones no relativity.", "search": "The learned potential OrbMol-v2 searched each molecule's shapes, conformers and spins. It sought the path from random guesses with the bonds half made, and by drawing the free molecules together, and followed each saddle down on both sides. Isomers of one complex are taken to interconvert freely.", "structures": "The lowest few forms of each molecule and the lowest path's saddles were relaxed in ωB97X-D3(BJ), in def2-TZVP with def2-SVP on C and H. So were that path's intermediates, and the reactants' complex and the deepest one where the potential binds them by over 34 kJ/mol, in one whole spin. That functional also gave the harmonic vibrations (by finite differences), the dipoles, the Mayer bond orders and the Hirshfeld charges, whose free atoms are spherical, spin-restricted Hartree–Fock ones.", "energies": "Single points on those structures in def2-TZVPD, with no counterpoise correction. ωB97M-V is the main method, and each molecule has the spin that is lowest in it. Open shells are unrestricted, and so is a singlet saddle, pair's complex or molecule with a partly filled d shell, where ωB97X-D3(BJ) finds that lower. Those states were tested for stability only in that functional, from which the others start. The d⁰ molecules of Cr, Ru and Os were tested too, unless a doubt says otherwise, but are taken as open shells only where all four functionals prefer that by 8 kJ/mol or more, since exact exchange favours it. Other singlet molecules are restricted and untested. r²SCAN has no exact exchange, and usually puts barriers too low. Spin–orbit coupling is left out, but for the levels of free O, OH and halogen atoms, which are from separate first-order PBE0 runs in our DFT code.", "thermal_terms": "Ideal gases at 1 bar, of rigid rotors with unscaled harmonic vibrations, each in one conformer. The entropy of modes under about 100 cm⁻¹ is damped by Grimme's formula. All the methods share these terms.", "rates": "Transition-state theory from the free reactants over each saddle, with Eckart's tunnelling. That is in series with their meeting, as hard spheres 5 Å across, and with the products' parting, by detailed balance with such a meeting (or for a single product, with its falling apart at kT/h). They're forward rates, in the limit of high pressure, with any complex in a steady state. An error of 10 kJ/mol changes one eightfold at 300 °C. The shared entropies' error can be tenfold too, and isn't in the spread."}, "known_errors": ["Against measurements on small molecules, ωB97M-V missed three of our five marks. Its reaction enthalpies are off by 7 kJ/mol on average (8%) in 27 cases with no transition metal, which passed, and by 20 (24%) in 14 with one, which missed. Its 16 rates of abstraction are off threefold on average, which passed. Its 12 other rates are off twentyfold, and their changes between like cases by 106%, which missed. The worst are its only two of transition metals: Ti(NMe2)4 with NH3 is ten million times too slow, for no known reason, and Fe(CO)4 with H2, which changes spin, 20,000 times too fast. Its 20 activation energies are off by 7 kJ/mol (42%), which missed. In that order CCSD(T), which lacks that Ti case, is off by 6%, 16%, elevenfold, eightfold and 21%. Four more cases have no calculated rate. Nearly all the rates are of silanes and germanes, and none is of Mo, W, Ru, Rh or Ir, nor of an exchange between centres, a silylation, an addition to an oxo or a transfer of O.", "In 47 random cases with a rate, most of them small, a separate search from other random starts gave one over ten times higher in 1 (2%), by 300,000 times, and over ten times lower in 2.", "DFT refines only the potential's lowest saddle for a stage, unless that fails. "], "molecules": {"Ir(acac)(CO)2": {"spin": "singlet", "reacting_bonds": ["C–H 1.10 Å, order 0.95"], "charges_e": ["Ir +0.09", "C -0.11"], "dipole_D": 4.24, "symmetry_number": 2}, "H": {"spin": "doublet", "dipole_D": 0.0, "symmetry_number": 1}, "Ir(CH3C(O)CHC(CH2)O)(CO)2": {"spin": "doublet", "charges_e": ["Ir +0.09"], "dipole_D": 4.62, "symmetry_number": 1}, "H2": {"spin": "singlet", "reacting_bonds": ["H–H 0.76 Å, order 1.00"], "dipole_D": 0.0, "symmetry_number": 2}}, "reaction_enthalpy_at_298_K_kJ_mol": {"ωB97M-V": -36.2, "PW6B95-D3(BJ)": -44.4, "PBE0-D3(BJ)": -36.5, "r²SCAN-D4": -58.2, "range": "22.0 kJ/mol, 50% of their mean size", "signs": "agree"}, "of_which_zero_point_kJ_mol": -8.3, "reaction_entropy_at_298_K_J_mol_K": 18.3, "ωB97M-V_reaction_free_energy_at_1_bar_kJ_mol": {"100 °C": -43.2, "200 °C": -45.6, "300 °C": -48.2, "400 °C": -50.8}, "paths": [{"whole_spin": "doublet", "tries": 208, "path": "The lowest found. A lower one may exist.", "stages": [{"saddle_between": "the reactants' complex and the products' complex, by descents on the potential, whose saddle is like this one", "imaginary_mode_cm-1": "1494i", "enthalpy_over_the_free_reactants_at_298_K_kJ_mol": {"ωB97M-V": 30.2, "PW6B95-D3(BJ)": 19.1, "PBE0-D3(BJ)": 15.3, "r²SCAN-D4": -2.5, "range": "32.7 kJ/mol, 195% of their mean size", "signs": "differ"}, "of_which_zero_point_kJ_mol": -6.5, "entropy_at_298_K_J_mol_K": -89.3, "parting": ["C–H 1.32 Å, order 0.51"], "forming": ["H–H 0.97 Å, order 0.49"], "charge_on_the_first_reactants_atoms_e": 0.0, "spin_on_them": 0.54, "structure_Å": "Ir 0.00 0.00 0.00; C 0.25 -2.74 3.36; H -0.60 -2.33 3.92; H 0.26 -3.84 3.46; H 1.17 -2.33 3.79; C 0.14 -2.30 1.92; O 0.13 -1.03 1.76; C 0.07 -3.26 0.90; H 0.10 -4.31 1.18; C -0.03 -2.96 -0.47; C -0.05 -4.07 -1.45; H -0.55 -3.82 -2.40; H -0.30 -5.06 -1.05; H 1.20 -4.20 -1.84; O -0.07 -1.79 -0.99; C 0.07 1.60 0.92; O 0.11 2.59 1.50; C -0.11 0.91 -1.60; O -0.18 1.46 -2.61; H 2.11 -4.31 -2.14"}], "lowest_complexes_found": [{"what": "the reactants' complex", "enthalpy_over_the_free_reactants_at_298_K_kJ_mol": {"ωB97M-V": -118.6, "PW6B95-D3(BJ)": -109.1, "PBE0-D3(BJ)": -112.9, "r²SCAN-D4": -124.3, "range": "15.2 kJ/mol, 13% of their mean size", "signs": "agree"}, "entropy_at_298_K_J_mol_K": -94.8, "parting": ["C–H 1.10 Å, order 0.95"], "forming": ["H–H 4.55 Å, order 0.00"], "other_bonds_between_the_two": ["Ir–H 1.64 Å, order 0.83"], "charge_on_the_first_reactants_atoms_e": 0.08, "spin_on_them": 0.83}]}], "rates": {"°C": [100, 200, 300, 400], "log10_rate_constant_cm3_per_molecule_and_s": {"ωB97M-V": [-14.6, -13.8, -13.2, -12.7], "PW6B95-D3(BJ)": [-13.1, -12.6, -12.2, -11.9], "PBE0-D3(BJ)": [-12.6, -12.2, -11.9, -11.6], "r²SCAN-D4": [-10.6, -10.6, -10.5, -10.4], "range": [4.0, 3.2, 2.7, 2.3]}, "ωB97M-V_log10_chance_per_collision": [-6.0, -5.2, -4.6, -4.2], "ωB97M-V_limited_at_300_°C_by": "a saddle", "ωB97M-V_tunnelling_factor_at_the_highest_saddle": [4.7, 2.6, 1.9, 1.6]}, "run_times": ["search over shapes, conformers and spins, with the learned potential OrbMol-v2, 3 runs (2 to 19 atoms): 12 to 111 s each on 4 vCPUs (AMD EPYC, Intel Xeon).", "ωB97X-D3(BJ) relaxations and vibrations, and single points in four functionals, in PySCF (19 atoms): 1,615 s on 16 vCPUs (AMD EPYC).", "ωB97X-D3(BJ) relaxations and vibrations, and single points in four functionals, in PySCF, 2 runs (1 to 2 atoms): 3 to 8 s each on 4 vCPUs (AMD EPYC).", "ωB97X-D3(BJ) relaxations and vibrations, and single points in four functionals, in PySCF (18 atoms): 3,833 s on 8 vCPUs (AMD EPYC).", "search for a reaction's path, with the learned potential OrbMol-v2, 2 runs (20 atoms): 245 to 327 s each on 16 vCPUs (Intel Xeon).", "ωB97X-D3(BJ) saddle search and vibrations, and single points in four functionals, in PySCF (20 atoms): 1,637 s on 16 vCPUs (Intel Xeon).", "ωB97X-D3(BJ) relaxation of a complex, its vibrations, and single points in four functionals, in PySCF (20 atoms): 3,864 s on 16 vCPUs (AMD EPYC)."]}